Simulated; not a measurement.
{"formula": "Sc3AuGa5", "space_group": "P-62m", "property": "plasma frequency and Fermi velocity", "method": {"name": "r²SCAN", "program": "The DFT code and BoltzTraP2 26.3.1", "known_error": "In our tests on 28 metals, its plasma frequencies missed the measured ones by 13% in the median and were mostly too high, most of all in the magnets Fe and FeSn, at 1.7 and 2.6 times the measured."}, "notes": ["BoltzTraP2 interpolated the bands from 126 irreducible k-points. The sums over the Fermi surface are at 300 K, without spin–orbit coupling. The plasma frequency is Drude's, unscreened. All electrons are taken to have one mean free path λ, which isn't calculated. Correlations that make electrons heavier are left out."], "values": {"plasma_frequency_eV": 2.85, "rms_fermi_velocity_1e5_m_per_s": 4.16, "resistivity_times_mean_free_path_1e-16_ohm_m2": 25.8, "lowest_plasma_frequency_eV": 2.79, "highest_plasma_frequency_eV": 2.95, "resistivity_times_mean_free_path_along_best_axis_1e-16_ohm_m2": 22.9, "resistivity_times_mean_free_path_along_worst_axis_1e-16_ohm_m2": 27.6}, "structure": {"cell": {"a": 6.688, "c": 4.119}, "sites": [["Sc", "3f", 0.4234, 0, 0], ["Au", "1a", 0, 0, 0], ["Ga", "2d", "1/3", "2/3", 0.5], ["Ga", "3g", 0.7459, 0, 0.5]], "relaxed_in": "r²SCAN", "starting_structure": "a guess, made by putting other elements into another crystal's structure, and relaxing or resizing it with learned potentials"}, "ground_state": {"method": "r²SCAN", "program": "dft", "energy_above_hull_meV_per_atom": 7, "magnetic_order": "none"}, "notes_on_the_results": {"notes": ["The plasma frequency is 2.79 eV in the ab plane and 2.95 along c, with a root mean square of 2.85. On their own k-mesh, these sums have 0.32 states per eV and atom at the Fermi level.", "The resistivity times λ is 27.6 × 10⁻¹⁶ Ω m² in the ab plane and 22.9 along c, with a harmonic mean of 25.8."]}, "run_times": {"this_property": ["r²SCAN single point with band energies, 2 runs (9 atoms, 360 k-points): 20 s (bands at 48 k-points) and 30 s (bands at 126 k-points) on 4 vCPUs (AMD EPYC).", "r²SCAN single point with band energies (9 atoms, 360 k-points, bands at 320 k-points): 20 s on 16 vCPUs (AMD EPYC).", "BoltzTraP2, band interpolation and Boltzmann transport, 2 runs (9 atoms, 6 bands): 4 s (48 irreducible k-points) and 4 s (126 irreducible k-points) on 4 vCPUs (AMD EPYC).", "Together these used 9.2 vCPU-minutes."]}}